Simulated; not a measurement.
{"formula": "NaRaCuF6", "space_group": "P312", "property": "effective masses", "method": {"name": "r²SCAN without spin–orbit coupling or phonons, as the bare bands' conductivity masses, averaged over each edge's carriers at 300 K", "program": "The DFT code and BoltzTraP2 26.3.1"}, "notes": ["A carrier's mass is the harmonic mean over directions.", "The distance to the next band is the least at one k-point, among the states within 0.1 eV of the edge.", "Spin–orbit coupling on its heavy atoms can change the masses markedly.", "The moments are held in their order, which a real crystal may have lost at 300 K. Another order, even of nearly the same energy, can halve or double a heavy mass.", "Values are capped at 50 mₑ. A heavier mass is only rough, and the interpolation's noise can make it far too light.", "The remaining notes are on the crystal's structure and ground state.", "Nearly all the compounds of Ra from which the hull is built are copies of like elements' compounds, so a missing competing phase is likelier than usual.", "r²SCAN can choose the wrong magnetic order, or give one to a crystal that really has none."], "caution": "Some of these results are doubtful; see the notes after them.", "values": {"electron_mass_mₑ": 49, "electron_masses_by_direction_mₑ": {"in the ab plane": 33, "along c": "over 50"}, "electron_density_of_states_mass_mₑ": 23, "effective_density_of_conduction_states_at_300_K_per_cm3": 2.7e+21, "distance_to_the_next_conduction_band_of_its_spin_eV": 0.0, "hole_mass_mₑ": 40, "hole_masses_by_direction_mₑ": {"in the ab plane": 32, "along c": "over 50"}, "hole_density_of_states_mass_mₑ": 21, "effective_density_of_valence_states_at_300_K_per_cm3": 2.5e+21, "distance_to_the_next_valence_band_of_its_spin_eV": 0.0}, "structure": {"cell": {"a": 5.569, "c": 5.547}, "sites": [["Na", "1a", 0, 0, 0], ["Ra", "1d", "1/3", "2/3", 0.5], ["Cu", "1e", "2/3", "1/3", 0], ["F", "6l", 0.381, 0.0645, 0.1978]], "relaxed_in": "r²SCAN", "starting_structure": "a guess, made by putting other elements into a known structure and scaling its cell"}, "ground_state": {"method": "r²SCAN", "program": "dft", "energy_above_hull_meV_per_atom": 8, "magnetic_order": "antiferromagnetic"}, "notes_on_the_results": {"notes": ["Electrons: 33.0 mₑ in the ab plane and 3900 along c, with a harmonic mean of 49.4. Their density-of-states mass, with all bands and valleys, is 22.7 mₑ. At the edge's own wavevector, the next band of its spin lies 0.09 eV higher. Among the states within 0.1 eV of the edge, that vertical distance falls to zero.", "Holes: 32.3 mₑ in the ab plane and 74 along c, with a harmonic mean of 39.8. Their density-of-states mass, with all bands and valleys, is 21.5 mₑ. At the edge's own wavevector, the next band of its spin lies 0.11 eV lower. Among the states within 0.1 eV of the edge, that vertical distance falls to zero.", "The gap of these bands, 2.25 eV, is well under HSE06's, 4.22, but HSE06 can overstate the gaps of such compounds, so either may be the nearer.", "The magnetic cell is twice as large as the crystal's primitive cell. That folds the bands, so the next band can be the same one, brought from another wavevector.", "The remaining notes are on the crystal's structure and ground state.", "Without a U, the gap in r²SCAN of a compound with moments on an open d shell can be several times too narrow."], "on_the_method": {"known_error": "We have no test on magnets or on bands as narrow as its electrons' and holes', whose masses depend strongly on the functional, and whose real carriers often hop as small polarons."}}, "run_times": {"this_property": ["r²SCAN single point with band energies, 5 runs (18 atoms, 196 k-points, spin-polarised): from 38 s (bands at 2 k-points) to 4.3 min (bands at 320 k-points) on 16 vCPUs (Intel Xeon), summing to 11 min.", "BoltzTraP2, band interpolation and Boltzmann transport (18 atoms, 8 bands, 50 irreducible k-points): 6 s on 4 vCPUs (AMD EPYC).", "Together these used 2.9 vCPU-hours."]}}